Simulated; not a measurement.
{"formula": "Fr2Hg2F7", "space_group": "C2/m", "property": "orbital make-up of the electronic states", "method": {"name": "r²SCAN, with Löwdin's projections of the states", "program": "our DFT code", "known_error": "In our tests on 61 crystals, our DFT code and VASP agreed within 0.05 eV on a centre and 1 point on a share nine times in ten, but another choice of orbitals often changes a share by 10 to 60% of itself, and typically moves a centre by 0.1 eV, or by 0.3 for an early metal's d and 0.7 for a metal's p."}, "notes": ["Our DFT code projects the states on free atoms' orbitals, made orthogonal by Löwdin's method, and our own script averages over energy, so counts and shares are approximate.", "A shell's centre is the mean energy of the middle 80% of its filled states, over all its element's atoms, and its marks are the means around their 10% and 90% points. Its count includes its share of the bonds, so a formally empty shell has one too.", "What a shell has below the lowest energy that is counted, as in the 2s bands of N, O and F, is left out, so its count can be short.", "Energies are from the Fermi level, and states are counted down to −12 eV, or −17 for Hg 5d. A shell may have gaps between its marks, so its centre is a mean and needn't be a level. Weight in a distant band can pull a mark far out, and the centre too.", "Densities of states are of both spins, and are converged to about 5%, except beside narrow peaks and in dips. Those at the Fermi level are averaged over about 0.1 eV, so beside a steep edge they take in its tail.", "The empty d shell of Fr isn't projected on, though those of Ca, Sr and Ba are. So the other atoms' figures take in part of that weight, and can read up to about a fifth higher than they would beside one of those three.", "The rest of the states lies in shells that aren't named, such as most elements' outer s, or in no orbital, as between the atoms. Most metals' empty p shells aren't projected on, so their neighbours' counts and shares take in part of that weight.", "These states are calculated without spin–orbit coupling, which would split Hg 5d.", "The remaining notes are on the crystal's structure and ground state.", "Nearly all the compounds of Fr from which the hull is built are copies of like elements' compounds, so a missing competing phase is likelier than usual."], "caution": "The crystal's structure or ground state is in some doubt; see the notes after the results.", "values": {"filled_shells": {"Hg 5d": {"electrons_per_atom": 9.7, "centre_eV": -5.0, "lower_mark_eV": -6.4, "upper_mark_eV": -1.9}, "F 2p": {"electrons_per_atom": 5.7, "centre_eV": -2.55, "lower_mark_eV": -5.4, "upper_mark_eV": -1.2}}, "states_at_the_fermi_level_per_eV_per_atom": 0.29, "mean_states_per_eV_per_atom_in_ranges_from_the_fermi_level": {"−1.5 to 0 eV": 0.49, "−0.3 to 0 eV": 0.27, "0 to 0.3 eV": 0.27, "0 to 1.5 eV": 0.061}, "shares_at_the_fermi_level_percent": {"F 2p": 63, "Hg 5d": 34, "the rest": 3}, "states_at_the_fermi_level_per_eV_per_atom_of_its_element": {"Hg 5d": 0.53, "F 2p": 0.29}}, "structure": {"cell": {"a": 15.189, "b": 4.521, "c": 7.297, "beta": 114.71}, "sites": [["Fr", "4i", 0.4105, 0, 0.6414], ["Hg", "4i", 0.1526, 0, 0.9765], ["F", "2a", 0, 0, 0], ["F", "4i", 0.089, 0, 0.6711], ["F", "4i", 0.2156, 0, 0.2834], ["F", "4i", 0.3392, 0, 0.0225]], "relaxed_in": "r²SCAN", "starting_structure": "a guess, made by putting other elements into another crystal's structure, with its cell estimated from like compounds, by learned potentials and a fit to DFT's volumes"}, "ground_state": {"method": "r²SCAN", "program": "our DFT code", "energy_above_hull_meV_per_atom": 19, "magnetic_order": "none"}, "notes_on_the_results": {"notes": ["Within 1.5 eV of the Fermi level the density of states, per eV and atom and averaged over about 0.1 eV, is highest (1.82) at −1.35 eV. It stays above half of that from −1.48 to −1.23 eV. Within 1.5 eV of the Fermi level it is lowest (0.000) at the upper end of that range.", "The remaining notes are on the crystal's structure and ground state.", "The crystal's relaxation began in space group P-1 with 11 atoms in the primitive cell, and ended within 0.03 Å of the higher symmetry of space group C2/m.", "By the formula's charges, there are holes on its Hg or its anions, which r²SCAN may spread too far. So the real crystal may have moments or a gap, as most other salts with such holes do in our calculations."]}, "run_times": {"this_property": ["Our DFT code, r²SCAN single point with density of states, 2 runs (11 atoms, 1,500-point k-mesh for the density of states, spin-polarised): 4.8 min (240 k-points) and 11 min (832 k-points) on 16 vCPUs (Intel Xeon)."]}}